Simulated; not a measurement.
{"reaction": "Al(CH3)3 + cyclo[NHSiH2NHSiH2] → Al(NHSiH2NHSiH2CH3)(CH3)2", "site": "cyclo[NHSiH2NHSiH2] stands for a silazane ring of two Si. The surface is silicon nitride.", "what": "Exchange, which opens the ring. It breaks Al–C and Si–N, and makes Al–N and Si–C.", "about": "In area-selective deposition, unwanted growth often starts at a few sites or flaws of the surface that should stay bare. This is one first reaction at such a site, of a precursor, a fragment of one, an inhibitor, a co-reactant or a by-product. The second reactant is a small molecule that stands for one site of a surface, and its other groups only cap the bonds that would go on into the solid. It's free in the gas, so it lacks the solid's stiffness, crowding and neighbouring sites, and a cap that bends round and binds can set a value or a trend. Each molecule is taken as a monomer, though some dimerise, as many of Al's do. The entropies and rates are those of two free molecules, so they don't give a chance of sticking to a surface. The reaction was listed by rule, so the same pair may react faster in another way, and its molecules may never have been made. A complex may be held by a cap, and needn't be the lowest. Formulas show which atoms were joined at the start, and no multiple bonds.", "method": {"program": "PySCF 2.15.1, in Gaussian basis sets with density fitting. Elements beyond Kr have scalar-relativistic core potentials, and lighter ones no relativity.", "search": "The learned potential OrbMol-v2 searched each molecule's shapes, conformers and spins. It sought the path from random guesses with the bonds half made, and by drawing the free molecules together, and followed each saddle down on both sides. Isomers of one complex are taken to interconvert freely.", "structures": "The lowest few forms of each molecule and the lowest path's saddles were relaxed in ωB97X-D3(BJ), in def2-TZVP with def2-SVP on C and H. So were that path's intermediates, and the reactants' complex and the deepest one where the potential binds them by over 34 kJ/mol, in one whole spin. That functional also gave the harmonic vibrations (by finite differences), the dipoles, the Mayer bond orders and the Hirshfeld charges, whose free atoms are spherical, spin-restricted Hartree–Fock ones.", "energies": "Single points on those structures in def2-TZVPD, with no counterpoise correction. ωB97M-V is the main method, and each molecule has the spin that is lowest in it. Open shells are unrestricted, and so is a singlet saddle, pair's complex or molecule with a partly filled d shell, where ωB97X-D3(BJ) finds that lower. Those states were tested for stability only in that functional, from which the others start. The d⁰ molecules of Cr, Ru and Os were tested too, unless a doubt says otherwise, but are taken as open shells only where all four functionals prefer that by 8 kJ/mol or more, since exact exchange favours it. Other singlet molecules are restricted and untested. r²SCAN has no exact exchange, and usually puts barriers too low. Spin–orbit coupling is left out, but for the levels of free O, OH and halogen atoms, which are from separate first-order PBE0 runs in our DFT code.", "CCSD(T)": "On restricted Hartree–Fock orbitals with a frozen core, in def2-TZVPP, plus MP2's change on going to def2-QZVPP. It isn't extrapolated to a complete basis. Transition metals' outer s and p shells, and the d shells of Ga to Br and In to I, are correlated in these valence bases with no counterpoise correction, which overbinds their saddles and complexes (by up to 26 kJ/mol, or 39%, in a few tests in MP2).", "thermal_terms": "Ideal gases at 1 bar, of rigid rotors with unscaled harmonic vibrations, each in one conformer. The entropy of modes under about 100 cm⁻¹ is damped by Grimme's formula. All the methods share these terms.", "rates": "Transition-state theory from the free reactants over each saddle, with Eckart's tunnelling. That is in series with their meeting, as hard spheres 5 Å across, and with the products' parting, by detailed balance with such a meeting (or for a single product, with its falling apart at kT/h). They're forward rates, in the limit of high pressure, with any complex in a steady state. An error of 10 kJ/mol changes one eightfold at 300 °C. The shared entropies' error can be tenfold too, and isn't in the spread."}, "known_errors": ["Against measurements on small molecules, ωB97M-V missed three of our five marks. Its reaction enthalpies are off by 7 kJ/mol on average (8%) in 27 cases with no transition metal, which passed, and by 20 (24%) in 14 with one, which missed. Its 16 rates of abstraction are off threefold on average, which passed. Its 12 other rates are off twentyfold, and their changes between like cases by 106%, which missed. The worst are its only two of transition metals: Ti(NMe2)4 with NH3 is ten million times too slow, for no known reason, and Fe(CO)4 with H2, which changes spin, 20,000 times too fast. Its 20 activation energies are off by 7 kJ/mol (42%), which missed. In that order CCSD(T), which lacks that Ti case, is off by 6%, 16%, elevenfold, eightfold and 21%. Four more cases have no calculated rate. Nearly all the rates are of silanes and germanes, and none is of Mo, W, Ru, Rh or Ir, nor of an exchange between centres, a silylation, an addition to an oxo or a transfer of O.", "In 47 random cases with a rate, most of them small, a separate search from other random starts gave one over ten times higher in 1 (2%), by 300,000 times, and over ten times lower in 2.", "DFT refines only the potential's lowest saddle for a stage, unless that fails. ", "No site's model was checked against a measurement on a surface. So a small difference between two sites may be chance."], "molecules": {"Al(CH3)3": {"spin": "singlet", "reacting_bonds": ["Al–C 1.96 Å, order 1.05"], "dipole_D": 0.01, "symmetry_number": 6}, "cyclo[NHSiH2NHSiH2]": {"spin": "singlet", "reacting_bonds": ["Si–N 1.73 Å, order 1.05"], "charges_e": ["Si +0.42"], "dipole_D": 0.0, "symmetry_number": 4}, "Al(NHSiH2NHSiH2CH3)(CH3)2": {"spin": "singlet", "reacting_bonds": ["Al–N 1.86 Å, order 0.85", "Si–C 1.86 Å, order 1.14"], "charges_e": ["Al +0.48", "Si +0.40"], "dipole_D": 2.13, "symmetry_number": 1}}, "the_parted_bond_in_the_product": "Al–C 3.86 Å, order 0.00", "reaction_enthalpy_at_298_K_kJ_mol": {"ωB97M-V": -164.2, "PW6B95-D3(BJ)": -161.6, "PBE0-D3(BJ)": -168.5, "r²SCAN-D4": -169.4, "CCSD(T)": -166.4, "range": "7.8 kJ/mol, 5% of their mean size", "signs": "agree"}, "of_which_zero_point_kJ_mol": 12.7, "reaction_entropy_at_298_K_J_mol_K": -171.5, "ωB97M-V_reaction_free_energy_at_1_bar_kJ_mol": {"100 °C": -100.3, "200 °C": -83.5, "300 °C": -66.8, "400 °C": -50.4}, "paths": [{"whole_spin": "singlet", "tries": 128, "path": "The lowest found. A lower one may exist.", "stages": [{"saddle_between": "the reactants' complex and the product, by descents on the potential, whose saddle is like this one", "imaginary_mode_cm-1": "234i", "enthalpy_over_the_free_reactants_at_298_K_kJ_mol": {"ωB97M-V": -30.9, "PW6B95-D3(BJ)": -36.3, "PBE0-D3(BJ)": -41.5, "r²SCAN-D4": -40.4, "CCSD(T)": -27.2, "range": "14.3 kJ/mol, 41% of their mean size", "signs": "agree"}, "of_which_zero_point_kJ_mol": 12.8, "entropy_at_298_K_J_mol_K": -195.4, "parting": ["Al–C 2.09 Å, order 0.64", "Si–N 1.91 Å, order 0.71"], "forming": ["Al–N 1.93 Å, order 0.61", "Si–C 2.33 Å, order 0.49"], "other_bonds_between_the_two": ["Al–Si 2.74 Å, order 0.17"], "charge_on_the_first_reactants_atoms_e": -0.04, "structure_Å": "Al 0.00 0.00 0.00; C 1.16 1.35 -1.10; H 0.19 1.61 -1.57; H 1.63 2.34 -0.98; H 1.76 0.80 -1.84; C 0.75 -1.79 -0.24; H 0.20 -2.56 0.33; H 1.81 -1.86 0.06; H 0.71 -2.10 -1.30; C -1.91 0.37 -0.26; H -2.53 -0.25 0.41; H -2.17 1.43 -0.06; H -2.24 0.15 -1.29; N 0.61 0.70 1.70; H 0.05 1.50 1.97; Si 1.39 -0.24 2.97; H 0.98 -1.66 3.02; H 1.12 0.37 4.30; N 2.88 0.11 2.22; H 3.79 -0.31 2.29; Si 2.29 1.17 0.93; H 3.36 0.90 -0.07; H 2.33 2.62 1.24"}], "lowest_complexes_found": [{"what": "the reactants' complex", "enthalpy_over_the_free_reactants_at_298_K_kJ_mol": {"ωB97M-V": -86.2, "PW6B95-D3(BJ)": -85.7, "PBE0-D3(BJ)": -88.1, "r²SCAN-D4": -86.5, "range": "2.4 kJ/mol, 3% of their mean size", "signs": "agree"}, "entropy_at_298_K_J_mol_K": -171.3, "parting": ["Al–C 1.98 Å, order 1.03", "Si–N 1.79 Å, order 0.91"], "forming": ["Al–N 2.06 Å, order 0.45", "Si–C 3.55 Å, order 0.00"], "charge_on_the_first_reactants_atoms_e": -0.29}]}], "rates": {"°C": [100, 200, 300, 400], "log10_rate_constant_cm3_per_molecule_and_s": {"ωB97M-V": [-12.2, -12.9, -13.3, -13.5], "PW6B95-D3(BJ)": [-11.5, -12.3, -12.8, -13.1], "PBE0-D3(BJ)": [-10.8, -11.7, -12.3, -12.7], "r²SCAN-D4": [-10.9, -11.8, -12.4, -12.8], "CCSD(T)": [-12.7, -13.3, -13.6, -13.8], "range": [1.9, 1.6, 1.3, 1.1]}, "ωB97M-V_log10_chance_per_collision": [-2.8, -3.5, -3.9, -4.2], "ωB97M-V_limited_at_300_°C_by": "a saddle", "ωB97M-V_tunnelling_factor_at_the_highest_saddle": [1.0, 1.0, 1.0, 1.0]}, "doubts": ["Some of these results are doubtful; see the notes after them."], "notes_on_the_results": {"doubts": ["In the product the new group has bent back and binds the metal again (Al–N 2.09 Å, order 0.48), which lowers its enthalpy and entropy. A surface may not allow that, unless it's by a neighbouring group of the site itself.", "cyclo[NHSiH2NHSiH2] has an imaginary mode, of 164i cm⁻¹, which is counted as real. A lower structure may lie near.", "Its highest saddle lies below the free reactants in electronic energy, where transition-state theory overstates the rate. No barrier was sought on the way into the complex before it."]}, "run_times": ["search over shapes, conformers and spins, with the learned potential OrbMol-v2, 3 runs (10 to 23 atoms): 26 to 97 s each on 4 vCPUs (AMD EPYC).", "ωB97X-D3(BJ) relaxations and vibrations, and single points in four functionals, in PySCF (13 atoms): 320 s on 4 vCPUs (AMD EPYC).", "ωB97X-D3(BJ) relaxations and vibrations, and single points in four functionals, in PySCF, 2 runs (10 to 23 atoms): 187 to 2,530 s each on 8 vCPUs (AMD EPYC).", "search for a reaction's path, with the learned potential OrbMol-v2, 2 runs (23 atoms): 424 to 1,115 s each on 16 vCPUs (AMD EPYC, Intel Xeon).", "ωB97X-D3(BJ) saddle search and vibrations, and single points in four functionals, in PySCF (23 atoms): 2,065 s on 8 vCPUs (AMD EPYC).", "ωB97X-D3(BJ) relaxation of a complex, its vibrations, and single points in four functionals, in PySCF (23 atoms): 1,854 s on 8 vCPUs (AMD EPYC).", "CCSD(T) in a triple-zeta basis, and MP2 in that and a quadruple-zeta one, in PySCF, 2 runs (23 atoms): 4,160 to 4,471 s each on 32 vCPUs (AMD EPYC, Intel Xeon).", "CCSD(T) in a triple-zeta basis, and MP2 in that and a quadruple-zeta one, in PySCF, 2 runs (10 to 13 atoms): 264 to 398 s each on 8 vCPUs (AMD EPYC)."]}